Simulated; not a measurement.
{"material": "P-4m2 InGaSb₂(100) [zincblende (110)] on P4₂/mnm TiO₂(110)", "family": "junctions of semiconductors and insulators", "design": {"substrate": "TiO2", "film": "InGaSb2", "fit": 1}, "method": "One abrupt interface between two stoichiometric slabs in vacuum, at 0 K, with the film strained to the substrate. Indices are on the axes of each space group's standard setting. Each crystal was relaxed beforehand in r²SCAN+rVV10 in VASP. The learned potential PET-MAD ranked its faces and endings, and with D3 chose the arrangement, and but for magnetic metals and some other magnets set the film's thinning and inner displacements and each slab's far face, which DFT holds as they are. r²SCAN+rVV10 in our DFT code (PAW, 480 eV, dipole correction) relaxed up to 6 Å on each side of the interface, and the same atoms of each slab alone, for up to three pairs of endings. The values are those of the pair with the highest work of separation less the cost of its two cuts, which is the potential's less what the bare slabs gain in DFT. Band edges are those of the unstrained bulk crystals in HSE06, plus any spin–orbit shift from r²SCAN in VASP, lined up by the atoms' potentials in each slab's middle, and followed to the interface along any field there.", "check_against_measurements": {"summary": "The valence offsets were compared with published measurements on 103 pairs, whatever face was measured, and the conduction offsets on 40, many of them derived from measured gaps. They were 0.91 and 0.93 eV off (root mean square). Half of the valence offsets were within 0.38 eV, but 19 missed by over 1 eV, and the worst by 3.9 eV. Sorted afterwards, those with a face that is said to be made neutral by a partly filled plane, or with a warning of a field, did no better than predicting no change, and those with a gap of over 6 eV were about 1.2 eV off. The work and the dipole are unchecked. About a fifth of the library was added after this comparison: most of its magnets, ordered alloys and semimetals, every crystal of over 24 atoms, and those with Pr, Nd or a noble gas.", "properties": {"valence offset": {"bar": "missed, with a mean error in a change of 0.92 eV, against a bar of 0.35 and 1.76 for predicting no change", "least_change_taken_as_resolved": "0.95 eV"}, "conduction offset": {"bar": "missed, with a mean error in a change of 0.70 eV, against a bar of 0.35 and 1.42 for predicting no change", "least_change_taken_as_resolved": "0.95 eV"}}}, "warnings": ["Under this face, InGaSb₂'s ordered cell has planes with unlike shares of In and Ga, where a random alloy's are alike. So its bare levels and the values belong to this ordering and ending, and needn't be the alloy's.", "InGaSb₂ is a small ordered cell, which stands for a crystal whose mixed atoms are usually disordered. Its gap and band edges may differ from a random one's by a few tenths of an eV.", "Nothing tests how far the two crystals would react in time, or whether this interface could be grown. Other faces, endings or oxygen contents can give very different values."], "caution": "Some of these results are doubtful; see the notes after them.", "substrate": {"formula": "TiO2", "space_group": "P4_2/mnm", "lattice_lengths_A": [4.587, 4.587, 2.957], "face": "(110)", "cells_in_the_ending": 1, "outer_planes_before_relaxing": "O, Ti₂O₂ at 1.3 Å, O at 2.5 Å", "on_the_relaxed_bare_face": "each element's outermost atom lies at a depth of 0.0 Å for O and 1.1 Å for Ti", "hse06_gap_eV": 3.37, "r2scan_rvv10_gap_without_spin_orbit_coupling_eV": 2.21, "spin_orbit_coupling_included": false, "bare_ionisation_energy_eV": 8.06, "bare_electron_affinity_eV": 4.69}, "film": {"formula": "InGaSb2", "space_group": "P-4m2", "lattice_lengths_A": [4.445, 4.445, 6.388], "face": "(100)", "cells_in_the_ending": 1, "outer_planes_before_relaxing": "InSb, GaSb at 2.2 Å", "on_the_relaxed_bare_face": "each element's outermost atom lies at a depth of 0.0 Å for Sb, 0.8 Å for In and 2.4 Å for Ga", "note": "The lattice lengths are the unstrained crystal's, and the bare levels the strained film's.", "hse06_gap_eV": 0.11, "r2scan_rvv10_gap_without_spin_orbit_coupling_eV": 0.06, "spin_orbit_coupling_included": true, "bare_ionisation_energy_eV": 4.47, "bare_electron_affinity_eV": 4.35}, "fit": "2 cells of InGaSb₂(100) on 3 of TiO₂(110), with [001] along [1-10], in 57.6 Å² and 148 atoms; the film is strained by +1.6% and −0.2% in the plane and −0.6% along its normal", "values": {"valence_offset_eV": 3.16, "conduction_offset_eV": -0.1, "work_of_separation_J_per_m2": 0.72, "shortest_distance_across_A": 2.26, "interface_dipole_eV": -0.43, "alignment": "between types I and II, as the two conduction edges are nearly level"}, "standard_errors": {"valence_offset_eV": 0.2, "conduction_offset_eV": 0.2, "interface_dipole_eV": 0.2}, "definitions": {"valence_offset_eV": "The film's valence edge less the substrate's.", "conduction_offset_eV": "The film's conduction edge less the substrate's.", "work_of_separation_J_per_m2": "The energy to part the interface into two relaxed slabs, with the film still strained.", "shortest_distance_across_A": "The shortest distance between an atom of the substrate and one of the film.", "interface_dipole_eV": "How far joining raises the film's levels against the substrate's, from where a common vacuum level puts them.", "standard_errors": "Rough allowances for tied endings, a field in a slab, charge in r²SCAN's bands or a semimetal's gap on the k-mesh. They aren't statistical, and leave out the method's own error."}, "search": ["the learned potential PET-MAD, with D3's dispersion, relaxed 32 placings of 2 pairs of endings, and has a work of separation of 0.85 J/m² for this one", "TiO₂ ends, before relaxing and in one cell of its face, in O, Ti₂O₂ at 1.3 Å, O at 2.5 Å", "InGaSb₂ ends, before relaxing and in one cell of its face, in InSb, GaSb at 2.2 Å", "InGaSb₂'s indices are on its ordered cell's axes, and its (100) is the (110) face of its parent zincblende"], "other_endings": ["in the same DFT with InGaSb₂ ending in GaSb, InSb at 2.2 Å, which ranks 0.06 J/m² behind: valence offset +3.19 eV, conduction offset −0.08 eV, dipole −0.28 eV and work of separation 0.66 J/m², with a bare ionisation energy of 4.60 eV for InGaSb₂ and Ga–O nearest across (its joined cell's furthest atom, of Sb, moved 0.30 Å; less sure, for a field in a slab and charge in r²SCAN's own bands)"], "bonding": "shortest distance across 2.26 Å (In–O, the film's atom first); contacts within 1.17 times their covalent radii and 0.7 Å of both atoms' shortest: In–O 3.5 per nm² at 2.26 Å, Sb–Ti 5.2 per nm² at 2.96–3.48 Å", "structure": {"cell_A": [[0.0, 6.488, 0.0], [-8.872, 0.0, 0.0], [0.0, 0.0, 53.76]], "symbols": "O Ti Ti O O O O Ti Ti O O O O Ti Ti O O O O Ti Ti O O O O Ti Ti O O O O Ti Ti O O O O Ti Ti O O O O Ti Ti O O O O Ti Ti O O O O Ti Ti O O O O Ti Ti O O O O Ti Ti O O O O Ti Ti O O O O Ti Ti O O O O Ti Ti O O O O Ti Ti O O O O Ti Ti O O O O Ti Ti O O O Ga Sb In Sb Ga Sb In Sb Ga Sb In Sb Ga Sb In Sb Ga Sb In Sb Ga Sb In Sb Ga Sb In Sb Ga Sb In Sb Ga Sb In Sb Ga Sb In Sb", "substrate_atoms": 108, "positions_from_the_learned_potential_A": [[-5.9, 6.48, 6.56], [-5.91, 3.24, 8.02], [-4.42, 0.0, 7.62], [-4.43, 2.03, 7.69], [-4.43, 4.46, 7.69], [-5.91, 0.0, 9.1], [-5.91, 3.24, 9.81], [-5.9, 6.49, 10.95], [-4.44, 3.24, 11.17], [-4.44, 5.19, 11.06], [-4.44, 1.3, 11.06], [-5.91, 3.24, 12.35], [-5.91, 0.0, 13.05], [-5.91, 3.24, 14.32], [-4.44, 0.0, 14.32], [-4.44, 1.97, 14.32], [-4.44, 4.51, 14.32], [-5.91, 0.0, 15.59], [-5.91, 3.24, 16.29], [-5.91, 0.0, 17.56], [-4.44, 3.24, 17.56], [-4.44, 5.22, 17.56], [-4.44, 1.27, 17.56], [-5.91, 3.24, 18.83], [-5.91, 0.0, 19.54], [-5.93, 3.28, 20.85], [-4.42, 0.05, 20.74], [-4.44, 1.96, 20.82], [-4.44, 4.53, 20.82], [-5.92, 6.48, 22.05], [-5.94, 3.25, 22.79], [-5.92, 6.48, 23.85], [-4.41, 3.27, 24.13], [-4.45, 5.26, 24.17], [-4.46, 1.24, 24.12], [-5.89, 3.19, 25.35], [-2.95, 6.48, 6.56], [-2.95, 3.24, 8.02], [-1.46, 0.0, 7.62], [-1.47, 2.03, 7.69], [-1.47, 4.46, 7.69], [-2.96, 0.0, 9.1], [-2.96, 3.24, 9.81], [-2.95, 6.49, 10.95], [-1.48, 3.24, 11.17], [-1.48, 5.19, 11.06], [-1.48, 1.3, 11.06], [-2.96, 3.24, 12.35], [-2.96, 0.0, 13.05], [-2.96, 3.24, 14.32], [-1.48, 0.0, 14.32], [-1.48, 1.97, 14.32], [-1.48, 4.51, 14.32], [-2.96, 0.0, 15.59], [-2.96, 3.24, 16.29], [-2.96, 0.0, 17.56], [-1.48, 3.24, 17.56], [-1.48, 5.22, 17.56], [-1.48, 1.27, 17.56], [-2.96, 3.24, 18.83], [-2.96, 0.0, 19.54], [-2.97, 3.29, 20.82], [-1.51, 0.08, 20.75], [-1.48, 1.96, 20.82], [-1.48, 4.53, 20.82], [-2.96, 0.0, 22.09], [-2.96, 3.25, 22.76], [-2.96, 0.02, 23.98], [-1.51, 3.27, 24.13], [-1.46, 5.26, 24.17], [-1.45, 1.24, 24.11], [-2.96, 3.24, 25.26], [-8.86, 6.48, 6.56], [-8.87, 3.24, 8.02], [-7.38, 0.0, 7.62], [-7.39, 2.03, 7.69], [-7.39, 4.46, 7.69], [-8.87, 0.0, 9.1], [-8.87, 3.24, 9.81], [-8.86, 6.49, 10.95], [-7.39, 3.24, 11.17], [-7.39, 5.19, 11.06], [-7.39, 1.3, 11.06], [0.0, 3.24, 12.35], [0.0, 0.0, 13.05], [0.0, 3.24, 14.32], [-7.39, 0.0, 14.32], [-7.39, 1.97, 14.32], [-7.39, 4.51, 14.32], [0.0, 0.0, 15.59], [0.0, 3.24, 16.29], [0.0, 0.0, 17.56], [-7.39, 3.24, 17.56], [-7.39, 5.22, 17.56], [-7.39, 1.27, 17.56], [0.0, 3.24, 18.83], [0.0, 0.0, 19.54], [-0.01, 3.31, 20.85], [-7.4, 0.07, 20.67], [-7.39, 1.96, 20.81], [-7.39, 4.53, 20.81], [-8.87, 6.48, 22.05], [-8.85, 3.25, 22.79], [-8.87, 6.49, 23.85], [-7.4, 3.25, 24.15], [-7.39, 5.23, 24.1], [-7.39, 1.23, 24.1], [-0.03, 3.19, 25.35], [-2.97, 5.01, 46.34], [-0.75, 3.81, 47.2], [-0.74, 2.28, 44.8], [-2.97, 0.53, 44.64], [-2.97, 5.44, 42.48], [-0.75, 3.94, 42.48], [-0.75, 2.2, 40.27], [-2.97, 0.47, 40.27], [-2.97, 5.44, 38.06], [-0.75, 3.94, 38.06], [-0.75, 2.2, 35.85], [-2.97, 0.47, 35.85], [-2.97, 5.44, 33.64], [-0.75, 3.94, 33.64], [-0.79, 2.21, 31.4], [-2.96, 0.42, 31.42], [-2.96, 5.51, 29.09], [-0.73, 3.99, 29.23], [-0.55, 2.06, 27.17], [-2.96, 0.58, 26.99], [-7.4, 5.01, 46.34], [-5.19, 3.81, 47.2], [-5.18, 2.28, 44.8], [-7.4, 0.53, 44.64], [-7.4, 5.44, 42.48], [-5.18, 3.94, 42.48], [-5.18, 2.2, 40.27], [-7.4, 0.47, 40.27], [-7.4, 5.44, 38.06], [-5.18, 3.94, 38.06], [-5.18, 2.2, 35.85], [-7.4, 0.47, 35.85], [-7.4, 5.44, 33.64], [-5.18, 3.94, 33.64], [-5.13, 2.21, 31.4], [-7.4, 0.52, 31.51], [-7.39, 5.49, 29.33], [-5.18, 3.99, 29.23], [-5.38, 2.06, 27.17], [-7.4, 0.14, 26.99]], "relaxed_positions_A": [[-5.9, 6.48, 6.56], [-5.91, 3.24, 8.02], [-4.42, 0.0, 7.62], [-4.43, 2.03, 7.69], [-4.43, 4.46, 7.69], [-5.91, 0.0, 9.1], [-5.91, 3.24, 9.81], [-5.9, 6.49, 10.95], [-4.44, 3.24, 11.17], [-4.44, 5.19, 11.06], [-4.44, 1.3, 11.06], [-5.91, 3.24, 12.35], [-5.91, 0.0, 13.05], [-5.91, 3.24, 14.32], [-4.44, 0.0, 14.32], [-4.44, 1.97, 14.32], [-4.44, 4.51, 14.32], [-5.91, 0.0, 15.59], [-5.91, 3.24, 16.29], [-5.91, 0.0, 17.56], [-4.44, 3.24, 17.56], [-4.44, 5.22, 17.56], [-4.44, 1.27, 17.56], [-5.91, 3.24, 18.83], [-5.91, 0.0, 19.54], [-5.93, 3.26, 20.88], [-4.4, 0.05, 20.8], [-4.44, 1.96, 20.81], [-4.44, 4.53, 20.81], [-5.91, 6.47, 22.07], [-5.92, 3.26, 22.78], [-5.93, 6.48, 23.88], [-4.41, 3.26, 24.13], [-4.46, 5.25, 24.19], [-4.47, 1.24, 24.13], [-5.9, 3.18, 25.34], [-2.95, 6.48, 6.56], [-2.95, 3.24, 8.02], [-1.46, 0.0, 7.62], [-1.47, 2.03, 7.69], [-1.47, 4.46, 7.69], [-2.96, 0.0, 9.1], [-2.96, 3.24, 9.81], [-2.95, 6.49, 10.95], [-1.48, 3.24, 11.17], [-1.48, 5.19, 11.06], [-1.48, 1.3, 11.06], [-2.96, 3.24, 12.35], [-2.96, 0.0, 13.05], [-2.96, 3.24, 14.32], [-1.48, 0.0, 14.32], [-1.48, 1.97, 14.32], [-1.48, 4.51, 14.32], [-2.96, 0.0, 15.59], [-2.96, 3.24, 16.29], [-2.96, 0.0, 17.56], [-1.48, 3.24, 17.56], [-1.48, 5.22, 17.56], [-1.48, 1.27, 17.56], [-2.96, 3.24, 18.83], [-2.96, 0.0, 19.54], [-2.97, 3.3, 20.83], [-1.52, 0.05, 20.8], [-1.48, 1.96, 20.81], [-1.48, 4.52, 20.81], [-2.96, 0.0, 22.1], [-2.96, 3.26, 22.76], [-2.96, -0.0, 24.11], [-1.52, 3.26, 24.13], [-1.46, 5.25, 24.19], [-1.45, 1.24, 24.13], [-2.96, 3.24, 25.27], [-8.86, 6.48, 6.56], [-8.87, 3.24, 8.02], [-7.38, 0.0, 7.62], [-7.39, 2.03, 7.69], [-7.39, 4.46, 7.69], [-8.87, 0.0, 9.1], [-8.87, 3.24, 9.81], [-8.86, 6.49, 10.95], [-7.39, 3.24, 11.17], [-7.39, 5.19, 11.06], [-7.39, 1.3, 11.06], [0.0, 3.24, 12.35], [0.0, 0.0, 13.05], [0.0, 3.24, 14.32], [-7.39, 0.0, 14.32], [-7.39, 1.97, 14.32], [-7.39, 4.51, 14.32], [0.0, 0.0, 15.59], [0.0, 3.24, 16.29], [0.0, 0.0, 17.56], [-7.39, 3.24, 17.56], [-7.39, 5.22, 17.56], [-7.39, 1.27, 17.56], [0.0, 3.24, 18.83], [0.0, 0.0, 19.54], [-0.0, 3.27, 20.88], [-7.39, 0.02, 20.68], [-7.39, 1.96, 20.82], [-7.39, 4.53, 20.81], [-8.88, 6.47, 22.07], [-8.87, 3.26, 22.78], [-8.87, 6.48, 23.88], [-7.4, 3.25, 24.18], [-7.39, 5.22, 24.09], [-7.39, 1.25, 24.06], [-0.02, 3.18, 25.34], [-2.96, 5.03, 46.36], [-0.75, 3.83, 47.22], [-0.74, 2.3, 44.82], [-2.96, 0.55, 44.66], [-2.96, 5.47, 42.5], [-0.74, 3.96, 42.5], [-0.74, 2.22, 40.3], [-2.96, 0.49, 40.29], [-2.96, 5.47, 38.09], [-0.74, 3.96, 38.09], [-0.74, 2.22, 35.88], [-2.96, 0.49, 35.88], [-2.96, 5.47, 33.67], [-0.74, 3.96, 33.67], [-0.78, 2.23, 31.44], [-2.96, 0.46, 31.43], [-2.96, 5.48, 29.15], [-0.73, 4.0, 29.25], [-0.57, 2.08, 27.24], [-2.96, 0.56, 27.01], [-7.4, 5.03, 46.36], [-5.18, 3.83, 47.22], [-5.18, 2.3, 44.82], [-7.4, 0.55, 44.66], [-7.4, 5.47, 42.5], [-5.18, 3.96, 42.5], [-5.18, 2.22, 40.3], [-7.4, 0.49, 40.29], [-7.4, 5.47, 38.09], [-5.18, 3.96, 38.09], [-5.18, 2.22, 35.88], [-7.4, 0.49, 35.88], [-7.4, 5.47, 33.67], [-5.18, 3.96, 33.67], [-5.14, 2.23, 31.44], [-7.4, 0.55, 31.52], [-7.4, 5.51, 29.37], [-5.2, 4.0, 29.25], [-5.35, 2.08, 27.24], [-7.4, 0.18, 27.03]], "largest_force_eV_per_A": 0.048}, "notes_on_the_results": {"warnings": ["The slab of TiO₂ carries a field, by which its levels are put 0.16 eV lower at the interface than in its middle. The values are less sure for that.", "r²SCAN inverts InGaSb₂'s bands, at least with spin–orbit coupling, so its shifts are those of its p and s levels at Γ, which were told apart once beforehand. Its edges are less sure for that.", "In r²SCAN's narrower gaps the two crystals' bands overlap, so charge that passes between them may make the offsets too small."]}, "run_times": ["structure search with the learned potential PET-MAD and D3 (148 atoms): 378 s on 16 vCPUs (AMD EPYC).", "r²SCAN+rVV10 potentials and edges of a bulk crystal in our DFT code, 2 runs (4 to 6 atoms): 4 s each on 16 vCPUs (AMD EPYC).", "HSE06 band edges of a bulk crystal in our DFT code, 2 runs (4 to 6 atoms): 6 s each on 16 vCPUs (AMD EPYC).", "r²SCAN+rVV10 relaxation of a slab in our DFT code, 5 runs (40 to 148 atoms): 40 to 530 s each on 16 vCPUs (AMD EPYC).", "r²SCAN+rVV10 single point of a slab in our DFT code, 5 runs (40 to 148 atoms): 30 to 258 s each on 16 vCPUs (AMD EPYC, Intel Xeon)."]}